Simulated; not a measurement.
{"film": "amorphous Ga–Zn oxide (Ga:Zn = 1:5)", "defect": "one Cl in place of an O", "series": "Cl atoms in place of O in amorphous Ga–Zn oxide (Ga:Zn = 1:5), from site to site", "method": "Plane-wave PAW DFT in our DFT code, at the one k-point (¼, ¼, ¼) and at the film's own fixed lattice. r²SCAN found the structures, with the middle of a smooth cutoff at 330 eV in the searches and then at 540 eV. HSE06, DD-PBE0 and HISS are single points at those structures, at 510 eV. DD-PBE0 has 1/ε∞ = 0.288 of exact exchange, by the film's calculated ε∞, and HISS is a double range-separated hybrid. An even number of electrons was relaxed without spin, and then tested for a lower magnetic state in r²SCAN, but not in the hybrids. \"HSE06, relaxed\" is no single point, but has each structure converged again in HSE06. At each charge DFT relaxed starting structures about the site. Where a first round of those gave a form of the wanted sort, with an even number of electrons, a learned potential proposed more. The lowest form of that sort was taken, which needn't be the lowest in the cell. Where hops were searched, it then settled, step by step, into any lower minimum that it reaches with its charge kept, either over less than 0.2 eV or, if that minimum is no hop away, by a way no higher than its lowest hop. The film wasn't annealed about it. At +1 it's the ion Cl⁻ at the chosen O's site, or within 2.5 Å of it. At −1, r²SCAN searched for a form that traps two further electrons on metals, of which one lies within 4.2 Å of that site or of the ion. Where there is none, or the level (+1/−1) lies over the conduction edge, it's a shallow donor as far as this search shows, and any such trap is at most metastable. Its starts had the ion at or beside its site, so that form and level are for an ion that has had no time to diffuse away. Parting into a neutral vacancy and a distant ion is often lower, and is estimated apart, where both were calculated. That adds the vacancy's formation energy to that of the added ion that is its cell's lowest in r²SCAN, with no interaction or barrier. Charge 0 wasn't searched, since all three traps of one electron that we tested gave it to the band in a larger cell. A hop moves the defect by over 1.5 Å, or changes which anions are bonded to each other. It keeps its charge all the way, and in r²SCAN has a barrier back of at least 0.15 eV. Ways on which the charge leaves for a band weren't aimed at, and don't count. A move of under 2.5 Å counts only if the ion both loses a metal and gains one. Changing places with an O was hardly searched. A hop may only cross the void that it's in, and leaving that can take several times as much, so the lowest doesn't show how mobile it is. Its hops were aimed at places between the film's atoms. Most leave its own site vacant, though an O may move in. Those by way of a second vacancy, which may be far lower, weren't searched. A hop's barrier is r²SCAN's highest saddle over the start, with no zero-point energy or correction for images. Where it has several, those within 0.1 eV of that one were tested too, and some lower ones, as where its prefactor is large. Its rate adds the waiting time over any of them that lengthens the wait by a quarter or more in some method. An untested one may still be the slowest. A rate is along that one way, and counts no time in any minimum but the start. A hop's end may fall further. A single hop may be undone, so these aren't the activation energies of diffusion. Climbing-image nudged elastic bands (NEBs) ran towards the likeliest neighbouring minima. A saddle was sought at each hump, and any that converged was relaxed down both sides, until saddles, or NEBs with no hump, joined the two ends, or a few rounds had run. The lowest hops found are given, with each sort of end in turn. Rates are from harmonic transition-state theory with quantum modes and no thermal expansion, times Skodje and Truhlar's tunnelling factor for a parabolic barrier. A prefactor is one saddle's rate divided by exp(−barrier/kT), so it includes the zero-point energy, which the barrier leaves out. Every method's rate has r²SCAN's prefactor, in which any other mode within 15 cm⁻¹ of zero counts as 15. The modes are the whole cell's, at the lower cutoff. Structures and charges are r²SCAN's. A way that was still unjoined after a few rounds of NEBs was dropped, unless those put it under every joined hop, in which case more were run. In, Ga and Zn count as bonded to O, F or N within 2.65, 2.35 and 2.5 Å, and to Cl within 0.35 more. Two anions are bonded within 2.1 Å, or 2.3 with Cl. A metal's count of O leaves out an added O₂. Its bond to O is broken or made if it passes that length by 0.15 Å on both sides.", "film's_making": "The film is modelled by 7 cubic, periodic and stoichiometric cells of 150 atoms, with no surface and no hydrogen of their own. A learned potential cooled each from a melt, at 30 K/ps from 1,900 to 700 K, at no pressure. Most compositions were cooled more slowly, but those like this one then tend to crystallise. 1 more of this film's cells was dropped for beginning to crystallise. r²SCAN relaxed the cells to zero pressure, though a cube keeps a shear stress of about 1 GPa, and aged them: it put a vacancy (neutral, and +2) or a proton at each O, or a hydride beside each metal atom, relaxed, undid that and relaxed again, and kept any form that was over 0.04 eV lower with no O–O or metal–metal bond. A wider search can still find lower ones. A sputtered or ALD film isn't made so, and its structure may differ.", "known_errors": "At 14 sites of seven such defects in two compositions, r²SCAN's search was repeated with about twice the starts and paths. Two, of F and Cl in an O's place, found lower starts and hadn't ended. Of the others' 14 lowest barriers, eight stayed within 0.05 eV, and six fell, by 3 to 23%, so a lower hop is often missed. Converged again in cells four times as large, in r²SCAN at the lower cutoff, 13 barriers moved by 0.06 eV (root mean square; 4% of their mean), and one of them by about 20%. Another, which moves 26 atoms, didn't converge there. At the same structures, 94 r²SCAN barriers, none of them O₂'s, differed in VASP by 0.05 eV (root mean square; 4% of their mean), and the oxide ion's by 9%. Against the RPA at the same structures, 131 barriers of F, Cl, N₂ and the oxide ion differed by 8% in r²SCAN, 4% in HSE06, 5% in DD-PBE0 and 14% in HISS (root mean squares, over their mean of 1.3 eV). These defects' prefactors weren't tested, and nor was the harmonic approximation.", "lab_check": "We know of no measured barrier or rate that is surely this defect's, so these values are unchecked.", "cell": {"atoms": "Ga12 Zn60 O78", "side_Å": 12.43, "film's_density_g/cm³": 5.27}, "site": "cell 2, site 108 (Zn4), an O that was chosen at random, apart from its cell's others", "charges": [{"charge": "+1", "start": {"it_is": "a chloride ion", "its_anions": [{"atom": "Cl", "its_metals_(and_how_many_O_each_has)": "Zn at 2.45 Å (3 O), Zn at 2.49 Å (3 O), Zn at 2.54 Å (3 O)", "Bader_charge_e": -0.66}]}, "search": "54 relaxations at neighbouring places, 25 NEBs and 20 saddles, some of which may be the same", "hops": [{"hop": "Cl moves to another place", "its_move_Å": 4.35, "its_metals": {"kept": "none", "lost": "Zn3", "gained": "Zn2"}, "from_its_site_at_the_start_and_the_end_Å": [0.4, 4.6], "an_O_ends_within_1_Å_of_where_it_was": false, "saddles_on_the_way": 1, "film's_change": {"furthest_move": "Cl by 4.35 Å", "move_over_0.5_Å": "1 Cl, 4 O and 5 Zn", "bonds_broken": "5 Zn–O", "bonds_made": "4 Zn–O"}, "saddle": {"its_unstable_mode_moves_most": "Cl", "its_anions": [{"atom": "Cl", "its_metals_(and_how_many_O_each_has)": "Zn at 2.26 Å (3 O), Zn at 2.41 Å (3 O), Zn at 2.44 Å (3 O)", "Bader_charge_e": -0.65}], "atoms_within_3.5_Å_of_the_moving_Cl_xyz": "Cl 0.00 0.00 0.00; Zn -1.89 0.30 1.21; Zn -1.03 -2.14 -0.42; Zn 2.22 0.71 -0.73; O -2.15 -1.62 1.07; O 1.57 2.45 -0.32; O 2.37 -0.89 -1.65; O -2.93 1.17 -0.20; O 0.53 -3.22 -0.47; Zn 0.35 3.26 1.06", "imaginary_wavenumber_cm⁻¹": 65}, "end": {"it_is": "a chloride ion", "its_anions": [{"atom": "Cl", "its_metals_(and_how_many_O_each_has)": "Zn at 2.24 Å (3 O), Zn at 2.53 Å (3 O)", "Bader_charge_e": -0.66}]}, "end_over_the_start_eV": {"r²SCAN": 2.21, "HSE06": 2.35, "DD-PBE0": 2.33, "HISS": 2.31, "HSE06, relaxed": 2.35}, "barrier_eV": {"r²SCAN": 2.74, "HSE06": 2.88, "DD-PBE0": 2.86, "HISS": 2.87, "HSE06, relaxed": 2.88}, "barrier's_range_across_methods": {"eV": 0.13, "percent_of_their_mean": 5}, "zero-point_change_eV": 0.08, "rates": {"100 °C": {"prefactor_THz": 0.073, "log10_of_the_rate_per_second": {"r²SCAN": -26.2, "HSE06": -28.0, "DD-PBE0": -27.8, "HISS": -27.9, "HSE06, relaxed": -28.0}, "range_in_decades": 1.8}, "250 °C": {"prefactor_THz": 0.11, "log10_of_the_rate_per_second": {"r²SCAN": -15.4, "HSE06": -16.7, "DD-PBE0": -16.6, "HISS": -16.6, "HSE06, relaxed": -16.7}, "range_in_decades": 1.3}, "400 °C": {"prefactor_THz": 0.13, "log10_of_the_rate_per_second": {"r²SCAN": -9.4, "HSE06": -10.4, "DD-PBE0": -10.3, "HISS": -10.4, "HSE06, relaxed": -10.4}, "range_in_decades": 1.0}}}], "barriers_of_the_other_hops_that_were_found,_in_r²SCAN_at_the_lower_cutoff_eV": [3.43, 4.37], "notes": ["While its hops were searched, it settled 0.80 eV under the first search's lowest form, in r²SCAN, and they start from there."]}], "note_on_the_runs": "A run of rough relaxations has up to four, with the time of all and the steps of the longest.", "run_times": ["rough r²SCAN relaxations of a search, in our DFT code, 15 runs (150 atoms): 267 to 1,480 s each on 4 vCPUs (AMD EPYC, AMD EPYC 9755, Intel Xeon).", "rough r²SCAN bands, with their saddles and descents, in our DFT code, 25 runs (150 atoms): 144 to 2,899 s each on 4 vCPUs (AMD EPYC, AMD EPYC 9755, Intel Xeon).", "r²SCAN saddle search and single point, in our DFT code (150 atoms): 230 s on 8 vCPUs (AMD EPYC).", "single points in HSE06, DD-PBE0, HISS, with the search for lower states, in our DFT code, 2 runs (150 atoms): 35 to 36 s each on one H100.", "HSE06 saddle search and single point, in our DFT code (150 atoms): 22 s on one H100.", "r²SCAN relaxation and single point, in our DFT code (150 atoms): 191 s on 8 vCPUs (AMD EPYC).", "HSE06 relaxation and single point, in our DFT code (150 atoms): 20 s on one H100.", "the whole cell's rough r²SCAN force constants, by finite differences, in our DFT code, 2 runs (150 atoms): 136 to 138 s each on one H100."]}